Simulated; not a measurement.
{"material": "Cm B₄C(010) on P-4m2 InGaSb₂(100) [zincblende (110)]", "family": "junctions of semiconductors and insulators", "design": {"substrate": "InGaSb2", "film": "B4C", "fit": 1}, "method": "One abrupt interface between two stoichiometric slabs in vacuum, at 0 K, with the film strained to the substrate. Indices are on the axes of each space group's standard setting. Each crystal was relaxed beforehand in r²SCAN+rVV10 in VASP. The learned potential PET-MAD ranked its faces and endings, and with D3 chose the arrangement, and but for magnetic metals and some other magnets set the film's thinning and inner displacements and each slab's far face, which DFT holds as they are. r²SCAN+rVV10 in our DFT code (PAW, 480 eV, dipole correction) relaxed up to 6 Å on each side of the interface, and the same atoms of each slab alone, for up to three pairs of endings. The values are those of the pair with the highest work of separation less the cost of its two cuts, which is the potential's less what the bare slabs gain in DFT. Band edges are those of the unstrained bulk crystals in HSE06, plus any spin–orbit shift from r²SCAN in VASP, lined up by the atoms' potentials in each slab's middle, and followed to the interface along any field there.", "check_against_measurements": {"summary": "The valence offsets were compared with published measurements on 103 pairs, whatever face was measured, and the conduction offsets on 40, many of them derived from measured gaps. They were 0.91 and 0.93 eV off (root mean square). Half of the valence offsets were within 0.38 eV, but 19 missed by over 1 eV, and the worst by 3.9 eV. Sorted afterwards, those with a face that is said to be made neutral by a partly filled plane, or with a warning of a field, did no better than predicting no change, and those with a gap of over 6 eV were about 1.2 eV off. The work and the dipole are unchecked. About a fifth of the library was added after this comparison: most of its magnets, ordered alloys and semimetals, every crystal of over 24 atoms, and those with Pr, Nd or a noble gas.", "properties": {"valence offset": {"bar": "missed, with a mean error in a change of 0.92 eV, against a bar of 0.35 and 1.76 for predicting no change", "least_change_taken_as_resolved": "0.95 eV"}, "conduction offset": {"bar": "missed, with a mean error in a change of 0.70 eV, against a bar of 0.35 and 1.42 for predicting no change", "least_change_taken_as_resolved": "0.95 eV"}}}, "warnings": ["Under this face, InGaSb₂'s ordered cell has planes with unlike shares of In and Ga, where a random alloy's are alike. So its bare levels and the values belong to this ordering and ending, and needn't be the alloy's.", "InGaSb₂ is a small ordered cell, which stands for a crystal whose mixed atoms are usually disordered. Its gap and band edges may differ from a random one's by a few tenths of an eV.", "B₄C is a small ordered cell, which stands for a crystal whose mixed atoms are usually disordered. Its gap and band edges may differ from a random one's by a few tenths of an eV.", "Real boron carbide's gap is much narrower than any ordered cell's.", "Nothing tests how far the two crystals would react in time, or whether this interface could be grown. Other faces, endings or oxygen contents can give very different values."], "caution": "Some of these results are doubtful; see the notes after them.", "substrate": {"formula": "InGaSb2", "space_group": "P-4m2", "lattice_lengths_A": [4.445, 4.445, 6.388], "face": "(100)", "cells_in_the_ending": 1, "outer_planes_before_relaxing": "GaSb, InSb at 2.2 Å", "on_the_relaxed_bare_face": "each element's outermost atom lies at a depth of 0.0 Å for Sb, 0.9 Å for Ga and 2.4 Å for In", "hse06_gap_eV": 0.11, "r2scan_rvv10_gap_without_spin_orbit_coupling_eV": 0.06, "spin_orbit_coupling_included": true, "bare_ionisation_energy_eV": 4.59, "bare_electron_affinity_eV": 4.47}, "film": {"formula": "B4C", "space_group": "Cm", "lattice_lengths_A": [8.747, 5.592, 5.041], "face": "(010)", "cells_in_the_ending": 1, "outer_planes_before_relaxing": "B₂, B₂ at 0.5 Å, B₄C₃ at 1.4 Å, B₂ at 2.3 Å", "on_the_relaxed_bare_face": "each element's outermost atom lies at a depth of 0.0 Å for B and 1.3 Å for C", "note": "The lattice lengths are the unstrained crystal's, and the bare levels the strained film's.", "hse06_gap_eV": 3.78, "r2scan_rvv10_gap_without_spin_orbit_coupling_eV": 3.19, "spin_orbit_coupling_included": false, "bare_ionisation_energy_eV": 5.97, "bare_electron_affinity_eV": 2.19}, "fit": "3 cells of B₄C(010) on 4 of InGaSb₂(100), with [101] along [011], in 113.6 Å² and 350 atoms; the film is strained by +2.1% and −4.1% in the plane and +0.0% along its normal", "values": {"valence_offset_eV": -1.8, "conduction_offset_eV": 1.87, "work_of_separation_J_per_m2": 2.47, "shortest_distance_across_A": 2.03, "interface_dipole_eV": -0.41, "alignment": "straddling (type I), with the lower conduction edge in InGaSb₂ and the higher valence edge in InGaSb₂"}, "standard_errors": {}, "definitions": {"valence_offset_eV": "The film's valence edge less the substrate's.", "conduction_offset_eV": "The film's conduction edge less the substrate's.", "work_of_separation_J_per_m2": "The energy to part the interface into two relaxed slabs, with the film still strained.", "shortest_distance_across_A": "The shortest distance between an atom of the substrate and one of the film.", "interface_dipole_eV": "How far joining raises the film's levels against the substrate's, from where a common vacuum level puts them."}, "search": ["the learned potential PET-MAD, with D3's dispersion, relaxed 64 placings of 4 pairs of endings, and has a work of separation of 2.39 J/m² for this one", "InGaSb₂ ends, before relaxing and in one cell of its face, in GaSb, InSb at 2.2 Å", "B₄C ends, before relaxing and in one cell of its face, in B₂, B₂ at 0.5 Å, B₄C₃ at 1.4 Å, B₂ at 2.3 Å", "InGaSb₂'s indices are on its ordered cell's axes, and its (100) is the (110) face of its parent zincblende"], "other_endings": ["in the same DFT with InGaSb₂ ending in InSb, GaSb at 2.2 Å, which ranks 0.20 J/m² behind: valence offset −1.77 eV, conduction offset +1.90 eV, dipole −0.24 eV and work of separation 2.27 J/m², with a bare ionisation energy of 4.44 eV for InGaSb₂ and C–Sb nearest across (its joined cell's furthest atom, of In, moved 1.99 Å; less sure, for next to no gap in the joined cell, states deep in a bare slab's gap, a rearranged joined cell and the start of a reaction or of mixing)", "in the same DFT with InGaSb₂ ending in InSb, GaSb at 2.2 Å and B₄C ending in B, B₂ at 0.5 Å, B at 1.0 Å, B₄C₃ at 1.9 Å (the cut goes through a plane of B₂, and leaves it partly filled, with B), which ranks 1.57 J/m² behind: valence offset −1.10 eV, conduction offset +2.57 eV, dipole +0.48 eV and work of separation 0.55 J/m², with a bare ionisation energy of 4.44 eV for InGaSb₂, a bare ionisation energy of 6.02 eV for B₄C and B–Sb nearest across (its joined cell's furthest atom, of B, moved 0.88 Å; less sure, for states deep in a bare slab's gap and an unsettled relaxation)"], "bonding": "shortest distance across 2.03 Å (B–Ga, the film's atom first); contacts within 1.17 times their covalent radii and 0.7 Å of both atoms' shortest: B–Ga 4.4 per nm² at 2.03–2.17 Å, C–Ga 3.5 per nm² at 2.07–2.27 Å, C–Sb 1.8 per nm² at 2.20–2.28 Å, B–Sb 6.2 per nm² at 2.22–2.41 Å", "structure": {"cell_A": [[4.445, 6.388, 0.0], [-13.334, 6.388, 0.0], [0.0, 0.0, 51.2]], "symbols": "In Sb Ga Sb In Sb Ga Sb In Sb Ga Sb In Sb Ga Sb In Sb Ga Sb In Sb Ga Sb In Sb Ga Sb In Sb Ga Sb In Sb Ga Sb In Sb Ga Sb In Sb Ga Sb In Sb Ga Sb In Sb Ga Sb In Sb Ga Sb In Sb Ga Sb In Sb Ga Sb In Sb Ga Sb In Sb Ga Sb In Sb Ga Sb In Sb Ga Sb B B B B B B B B C C C B B B B B B B B B B B B C C C B B B B B B B B B B B B C C C B B B B B B B B B B B B C C C B B B B B B B B B B B B C C C B B B B B B B B B B B B C C C B B B B B B B B B B B B C C C B B B B B B B B B B B B C C C B B B B B B B B B B B B C C C B B B B B B B B B B B B C C C B B B B B B B B B B B B C C C B B B B B B B B B B B B C C C B B B B B B B B B B B B C C C B B B B B B B B B B B B C C C B B B B B B B B B B B B C C C B B B B B B B B B B B B C C C B B B B B B B B B B B B C C C B B B B B B B B B B B B C C C B B B B", "substrate_atoms": 80, "positions_from_the_learned_potential_A": [[-8.9, 5.94, 7.29], [-6.67, 10.85, 6.54], [-6.66, 9.63, 8.93], [-8.89, 8.14, 8.98], [-8.89, 6.39, 11.2], [-6.67, 11.07, 11.2], [-6.67, 9.58, 13.42], [-8.89, 8.1, 13.42], [-8.89, 6.39, 15.65], [-6.67, 11.07, 15.65], [-6.67, 9.58, 17.87], [-8.89, 8.1, 17.87], [-8.89, 6.39, 20.09], [-6.67, 11.07, 20.09], [-6.65, 9.65, 22.43], [-8.94, 8.22, 22.29], [-9.12, 6.42, 24.41], [-6.75, 10.97, 24.77], [-6.09, 10.32, 27.56], [-8.73, 7.57, 27.37], [-4.45, 5.94, 7.29], [-6.67, 4.46, 6.54], [-6.66, 3.25, 8.93], [-4.44, 8.14, 8.98], [-4.44, 6.39, 11.2], [-6.67, 4.68, 11.2], [-6.67, 3.19, 13.42], [-4.44, 8.1, 13.42], [-4.44, 6.39, 15.65], [-6.67, 4.68, 15.65], [-6.67, 3.19, 17.87], [-4.44, 8.1, 17.87], [-4.44, 6.39, 20.09], [-6.67, 4.68, 20.09], [-2.21, 9.47, 22.21], [-4.43, 8.08, 22.44], [-4.14, 6.27, 24.65], [-6.69, 5.18, 23.78], [-5.85, 4.53, 26.09], [-2.36, 7.64, 27.52], [-8.9, 12.33, 7.29], [2.22, 4.46, 6.54], [2.23, 3.25, 8.93], [0.0, 1.75, 8.98], [0.0, 0.0, 11.2], [2.22, 4.68, 11.2], [2.22, 3.19, 13.42], [-0.0, 1.71, 13.42], [0.0, 0.0, 15.65], [2.22, 4.68, 15.65], [2.22, 3.19, 17.87], [-0.0, 1.71, 17.87], [0.0, 0.0, 20.09], [2.22, 4.68, 20.09], [2.18, 3.29, 22.44], [0.02, 1.69, 22.3], [4.26, 6.23, 24.44], [2.2, 4.42, 24.93], [1.41, 3.89, 28.27], [-0.34, 1.93, 26.44], [-0.01, 5.94, 7.29], [-2.23, 4.46, 6.54], [-2.22, 3.25, 8.93], [0.0, 8.14, 8.98], [0.0, 6.39, 11.2], [-2.22, 4.68, 11.2], [-2.22, 3.19, 13.42], [0.0, 8.1, 13.42], [0.0, 6.39, 15.65], [-2.22, 4.68, 15.65], [-2.22, 3.19, 17.87], [0.0, 8.1, 17.87], [0.0, 6.39, 20.09], [-2.22, 4.68, 20.09], [-2.17, 3.22, 22.3], [0.07, 8.08, 22.26], [0.1, 6.13, 24.31], [-2.09, 4.4, 24.62], [-3.91, 5.54, 27.64], [-0.24, 8.53, 25.96], [-8.24, 8.75, 44.66], [-6.62, 8.85, 44.66], [-7.31, 7.48, 44.13], [-7.55, 10.12, 44.12], [-8.86, 7.8, 43.35], [-5.87, 8.01, 43.33], [-5.97, 9.79, 43.37], [-9.64, 5.62, 43.63], [-8.87, 9.53, 43.31], [-4.76, 10.72, 43.26], [-10.09, 6.9, 43.26], [-7.48, 10.26, 42.4], [-7.36, 7.34, 42.41], [-8.29, 4.47, 42.01], [-10.98, 6.74, 42.0], [-6.53, 8.88, 41.91], [-8.31, 8.73, 41.89], [-7.36, 11.63, 41.43], [-7.49, 5.97, 41.43], [-4.36, 10.0, 40.55], [-10.35, 5.87, 40.55], [-10.48, 7.61, 40.55], [-9.66, 9.89, 40.49], [-8.85, 5.29, 40.54], [-9.17, 8.56, 40.54], [-5.69, 9.1, 40.55], [-7.49, 5.99, 39.65], [-7.36, 11.61, 39.64], [-8.3, 8.74, 39.19], [-6.53, 8.88, 39.18], [-10.98, 6.75, 39.12], [-8.3, 4.48, 39.11], [-7.36, 7.35, 38.66], [-7.49, 10.25, 38.65], [-8.8, 7.86, 37.75], [-5.91, 8.0, 37.75], [-6.03, 9.75, 37.75], [-9.7, 5.63, 37.75], [-8.85, 9.56, 37.75], [-4.73, 10.7, 37.75], [-10.13, 6.98, 37.75], [-7.49, 10.25, 36.85], [-7.36, 7.36, 36.85], [-8.3, 4.48, 36.4], [-10.98, 6.75, 36.38], [-6.53, 8.88, 36.32], [-8.3, 8.74, 36.31], [-7.36, 11.61, 35.86], [-7.49, 5.99, 35.85], [-4.36, 9.99, 34.96], [-10.35, 5.87, 34.96], [-10.48, 7.62, 34.95], [-9.7, 9.89, 34.95], [-8.85, 5.3, 34.95], [-9.17, 8.57, 34.96], [-5.69, 9.11, 34.95], [-7.49, 5.99, 34.06], [-7.36, 11.61, 34.05], [-8.3, 8.74, 33.6], [-6.53, 8.88, 33.59], [-10.98, 6.75, 33.53], [-8.3, 4.48, 33.51], [-7.36, 7.35, 33.06], [-7.49, 10.25, 33.06], [-8.81, 7.86, 32.17], [-5.91, 8.0, 32.14], [-6.04, 9.74, 32.14], [-9.64, 5.62, 32.25], [-8.86, 9.54, 32.16], [-4.73, 10.67, 32.18], [-10.12, 6.95, 32.2], [-7.49, 10.24, 31.25], [-7.38, 7.34, 31.27], [-8.32, 4.45, 30.85], [-11.0, 6.73, 30.89], [-6.55, 8.85, 30.69], [-8.28, 8.73, 30.72], [-7.39, 11.62, 30.25], [-7.55, 5.97, 30.29], [-4.38, 9.9, 29.45], [-10.37, 5.91, 29.48], [-10.47, 7.67, 29.54], [-9.61, 9.93, 29.17], [-8.92, 5.23, 29.48], [-9.19, 8.59, 29.42], [-5.73, 9.06, 29.32], [-7.73, 5.9, 28.5], [-7.27, 11.77, 28.42], [-10.86, 6.88, 28.07], [-8.46, 4.39, 27.97], [-3.8, 6.62, 44.66], [-2.18, 6.72, 44.66], [-2.87, 5.35, 44.13], [-3.11, 7.99, 44.12], [-4.41, 5.67, 43.35], [-1.42, 5.88, 43.33], [-1.53, 7.66, 43.37], [-5.19, 3.49, 43.63], [-4.43, 7.4, 43.31], [-0.31, 8.59, 43.26], [-5.64, 4.77, 43.26], [-3.04, 8.13, 42.4], [-2.91, 5.21, 42.41], [-3.85, 2.34, 42.01], [-6.54, 4.61, 42.0], [-2.08, 6.75, 41.91], [-3.86, 6.6, 41.89], [-2.91, 9.5, 41.43], [-3.04, 3.84, 41.43], [0.08, 7.87, 40.55], [-5.9, 3.74, 40.55], [-6.03, 5.48, 40.55], [-5.22, 7.76, 40.49], [-4.41, 3.16, 40.54], [-4.72, 6.43, 40.54], [-1.24, 6.97, 40.55], [-3.04, 3.86, 39.65], [-2.91, 9.49, 39.64], [-3.85, 6.61, 39.19], [-2.09, 6.75, 39.18], [-6.53, 4.62, 39.12], [-3.85, 2.35, 39.11], [-2.91, 5.22, 38.66], [-3.05, 8.12, 38.65], [-4.36, 5.73, 37.75], [-1.46, 5.87, 37.75], [-1.59, 7.62, 37.75], [-5.25, 3.5, 37.75], [-4.41, 7.43, 37.75], [-0.28, 8.57, 37.75], [-5.69, 4.85, 37.75], [-3.04, 8.12, 36.85], [-2.91, 5.23, 36.85], [-3.85, 2.35, 36.4], [-6.53, 4.62, 36.38], [-2.09, 6.75, 36.32], [-3.85, 6.61, 36.31], [-2.91, 9.48, 35.86], [-3.05, 3.86, 35.85], [0.09, 7.86, 34.96], [-5.91, 3.74, 34.96], [-6.03, 5.49, 34.95], [-5.25, 7.76, 34.95], [-4.41, 3.17, 34.95], [-4.73, 6.44, 34.96], [-1.24, 6.98, 34.95], [-3.04, 3.86, 34.06], [-2.91, 9.49, 34.05], [-3.85, 6.61, 33.6], [-2.09, 6.75, 33.59], [-6.53, 4.62, 33.53], [-3.85, 2.35, 33.51], [-2.91, 5.22, 33.06], [-3.05, 8.12, 33.06], [-4.36, 5.74, 32.14], [-1.46, 5.88, 32.14], [-1.58, 7.61, 32.14], [-5.23, 3.52, 32.21], [-4.41, 7.41, 32.14], [-0.28, 8.58, 32.15], [-5.7, 4.86, 32.15], [-3.04, 8.1, 31.27], [-2.92, 5.23, 31.23], [-3.85, 2.36, 30.82], [-6.55, 4.63, 30.8], [-2.09, 6.74, 30.69], [-3.87, 6.6, 30.67], [-2.9, 9.48, 30.33], [-3.04, 3.86, 30.23], [0.14, 7.83, 29.38], [-5.92, 3.77, 29.36], [-6.13, 5.53, 29.33], [-5.28, 7.74, 29.12], [-4.4, 3.14, 29.36], [-4.79, 6.42, 29.31], [-1.22, 6.99, 29.31], [-3.04, 3.82, 28.45], [-2.91, 9.52, 28.55], [-6.7, 4.6, 27.94], [-3.72, 2.28, 27.94], [0.64, 4.49, 44.66], [2.27, 4.59, 44.66], [1.58, 3.22, 44.13], [1.34, 5.86, 44.12], [0.03, 3.54, 43.35], [-10.31, 10.14, 43.33], [2.92, 5.53, 43.37], [-0.75, 1.36, 43.63], [0.02, 5.27, 43.31], [4.13, 6.46, 43.26], [-1.2, 2.65, 43.26], [1.41, 6.0, 42.4], [1.53, 3.08, 42.41], [-12.74, 6.6, 42.01], [-2.09, 2.48, 42.0], [2.36, 4.62, 41.91], [0.58, 4.47, 41.89], [1.53, 7.37, 41.43], [-11.93, 8.1, 41.43], [-8.81, 12.13, 40.55], [-1.46, 1.61, 40.55], [-1.59, 3.35, 40.55], [-0.77, 5.63, 40.49], [0.04, 1.03, 40.54], [-0.28, 4.3, 40.54], [3.2, 4.84, 40.55], [-11.93, 8.12, 39.65], [1.53, 7.36, 39.64], [0.59, 4.48, 39.19], [2.35, 4.62, 39.18], [-2.09, 2.49, 39.12], [-12.74, 6.61, 39.11], [1.53, 3.09, 38.66], [1.4, 5.99, 38.65], [0.09, 3.6, 37.75], [-10.35, 10.13, 37.75], [2.86, 5.49, 37.75], [-0.81, 1.37, 37.75], [0.04, 5.3, 37.75], [4.16, 6.44, 37.75], [-1.24, 2.72, 37.75], [1.4, 5.99, 36.85], [1.53, 3.1, 36.85], [-12.74, 6.61, 36.4], [-2.09, 2.49, 36.38], [2.36, 4.62, 36.32], [0.59, 4.48, 36.31], [1.53, 7.35, 35.86], [-11.94, 8.12, 35.85], [-8.8, 12.12, 34.96], [-1.46, 1.61, 34.96], [-1.59, 3.36, 34.95], [-0.81, 5.63, 34.95], [0.04, 1.04, 34.95], [-0.28, 4.31, 34.96], [3.2, 4.85, 34.95], [-11.93, 8.12, 34.06], [1.53, 7.36, 34.05], [0.59, 4.48, 33.6], [2.35, 4.62, 33.59], [-2.09, 2.49, 33.53], [-12.74, 6.61, 33.51], [1.53, 3.09, 33.06], [1.4, 5.99, 33.06], [0.08, 3.62, 32.17], [-10.34, 10.13, 32.16], [2.87, 5.48, 32.17], [-0.77, 1.38, 32.24], [0.04, 5.3, 32.17], [4.16, 6.44, 32.17], [-1.23, 2.73, 32.18], [1.42, 5.99, 31.3], [1.53, 3.11, 31.3], [-12.76, 6.58, 30.83], [-2.07, 2.54, 30.83], [2.37, 4.62, 30.72], [0.6, 4.51, 30.76], [1.57, 7.36, 30.33], [-11.94, 8.12, 30.39], [-8.81, 12.16, 29.25], [-1.39, 1.66, 29.46], [-1.54, 3.42, 29.35], [-0.71, 5.67, 29.15], [0.09, 1.07, 29.45], [-0.22, 4.36, 29.37], [3.16, 4.83, 29.29], [-11.87, 8.2, 28.64], [1.67, 7.44, 28.64], [-1.98, 2.39, 27.97], [-12.65, 6.83, 27.92]], "relaxed_positions_A": [[-8.9, 5.94, 7.29], [-6.67, 10.85, 6.54], [-6.66, 9.63, 8.93], [-8.89, 8.14, 8.98], [-8.89, 6.39, 11.2], [-6.67, 11.07, 11.2], [-6.67, 9.58, 13.42], [-8.89, 8.1, 13.42], [-8.89, 6.39, 15.65], [-6.67, 11.07, 15.65], [-6.67, 9.58, 17.87], [-8.89, 8.1, 17.87], [-8.89, 6.39, 20.09], [-6.67, 11.07, 20.09], [-6.65, 9.65, 22.39], [-8.97, 8.25, 22.28], [-9.16, 6.31, 24.25], [-6.73, 10.87, 24.8], [-6.05, 10.35, 27.59], [-8.67, 7.66, 27.4], [-4.45, 5.94, 7.29], [-6.67, 4.46, 6.54], [-6.66, 3.25, 8.93], [-4.44, 8.14, 8.98], [-4.44, 6.39, 11.2], [-6.67, 4.68, 11.2], [-6.67, 3.19, 13.42], [-4.44, 8.1, 13.42], [-4.44, 6.39, 15.65], [-6.67, 4.68, 15.65], [-6.67, 3.19, 17.87], [-4.44, 8.1, 17.87], [-4.44, 6.39, 20.09], [-6.67, 4.68, 20.09], [-2.23, 9.49, 22.21], [-4.44, 8.09, 22.4], [-4.09, 6.25, 24.51], [-6.66, 5.18, 23.79], [-5.75, 4.69, 26.17], [-2.31, 7.7, 27.56], [-8.9, 12.33, 7.29], [2.22, 4.46, 6.54], [2.23, 3.25, 8.93], [0.0, 1.75, 8.98], [0.0, 0.0, 11.2], [2.22, 4.68, 11.2], [2.22, 3.19, 13.42], [0.0, 1.71, 13.42], [0.0, 0.0, 15.65], [2.22, 4.68, 15.65], [2.22, 3.19, 17.87], [0.0, 1.71, 17.87], [0.0, 0.0, 20.09], [2.22, 4.68, 20.09], [2.07, 3.21, 22.38], [-0.08, 1.62, 22.33], [4.24, 5.96, 24.27], [2.06, 4.3, 24.85], [1.49, 3.92, 28.25], [-1.15, 0.97, 26.67], [-0.01, 5.94, 7.29], [-2.23, 4.46, 6.54], [-2.22, 3.25, 8.93], [0.0, 8.14, 8.98], [0.0, 6.39, 11.2], [-2.22, 4.68, 11.2], [-2.22, 3.19, 13.42], [0.0, 8.1, 13.42], [0.0, 6.39, 15.65], [-2.22, 4.68, 15.65], [-2.22, 3.19, 17.87], [0.0, 8.1, 17.87], [0.0, 6.39, 20.09], [-2.22, 4.68, 20.09], [-2.21, 3.25, 22.32], [0.05, 8.11, 22.25], [0.08, 6.21, 24.31], [-2.05, 4.41, 24.66], [-3.86, 5.65, 27.62], [-0.21, 8.63, 25.99], [-8.2, 8.81, 44.7], [-6.58, 8.92, 44.7], [-7.27, 7.54, 44.17], [-7.51, 10.19, 44.16], [-8.82, 7.87, 43.4], [-5.82, 8.07, 43.37], [-5.93, 9.86, 43.41], [-9.59, 5.68, 43.67], [-8.83, 9.59, 43.35], [-4.72, 10.78, 43.3], [-10.04, 6.97, 43.3], [-7.44, 10.32, 42.45], [-7.31, 7.41, 42.45], [-8.25, 4.53, 42.05], [-10.94, 6.8, 42.04], [-6.49, 8.94, 41.95], [-8.26, 8.79, 41.94], [-7.32, 11.69, 41.48], [-7.45, 6.03, 41.48], [-4.32, 10.06, 40.59], [-10.3, 5.93, 40.59], [-10.43, 7.67, 40.6], [-9.62, 9.95, 40.53], [-8.81, 5.36, 40.58], [-9.12, 8.63, 40.59], [-5.64, 9.16, 40.59], [-7.45, 6.05, 39.69], [-7.31, 11.68, 39.69], [-8.25, 8.8, 39.24], [-6.49, 8.94, 39.22], [-10.94, 6.81, 39.16], [-8.25, 4.54, 39.15], [-7.31, 7.42, 38.7], [-7.45, 10.31, 38.69], [-8.76, 7.92, 37.79], [-5.87, 8.06, 37.8], [-5.99, 9.81, 37.79], [-9.65, 5.69, 37.79], [-8.81, 9.62, 37.79], [-4.69, 10.76, 37.79], [-10.09, 7.04, 37.79], [-7.45, 10.31, 36.9], [-7.31, 7.42, 36.89], [-8.25, 4.54, 36.44], [-10.94, 6.81, 36.43], [-6.49, 8.94, 36.37], [-8.25, 8.8, 36.35], [-7.31, 11.68, 35.9], [-7.45, 6.05, 35.9], [-4.32, 10.05, 35.0], [-10.31, 5.93, 35.0], [-10.43, 7.68, 35.0], [-9.65, 9.95, 34.99], [-8.81, 5.36, 35.0], [-9.13, 8.63, 35.0], [-5.65, 9.17, 35.0], [-7.45, 6.05, 34.1], [-7.31, 11.68, 34.1], [-8.25, 8.8, 33.64], [-6.49, 8.94, 33.63], [-10.94, 6.81, 33.57], [-8.25, 4.54, 33.56], [-7.31, 7.42, 33.11], [-7.45, 10.31, 33.1], [-8.76, 7.93, 32.21], [-5.87, 8.06, 32.19], [-6.0, 9.8, 32.2], [-9.64, 5.7, 32.25], [-8.8, 9.62, 32.2], [-4.71, 10.76, 32.23], [-10.08, 7.04, 32.24], [-7.46, 10.3, 31.29], [-7.33, 7.41, 31.31], [-8.28, 4.5, 30.9], [-10.96, 6.81, 30.91], [-6.51, 8.92, 30.74], [-8.24, 8.78, 30.75], [-7.35, 11.68, 30.32], [-7.51, 6.03, 30.34], [-4.35, 9.95, 29.5], [-10.35, 5.96, 29.51], [-10.45, 7.73, 29.54], [-9.56, 9.96, 29.21], [-8.88, 5.29, 29.52], [-9.13, 8.62, 29.42], [-5.7, 9.13, 29.37], [-7.68, 5.97, 28.55], [-7.25, 11.8, 28.48], [-10.86, 6.91, 28.07], [-8.43, 4.45, 28.04], [-3.76, 6.68, 44.7], [-2.14, 6.79, 44.7], [-2.82, 5.41, 44.17], [-3.06, 8.06, 44.16], [-4.37, 5.74, 43.4], [-1.38, 5.95, 43.37], [-1.49, 7.73, 43.41], [-5.15, 3.55, 43.67], [-4.38, 7.46, 43.35], [-0.27, 8.65, 43.3], [-5.6, 4.84, 43.3], [-2.99, 8.19, 42.45], [-2.87, 5.28, 42.45], [-3.8, 2.4, 42.05], [-6.5, 4.67, 42.04], [-2.04, 6.81, 41.95], [-3.82, 6.66, 41.94], [-2.87, 9.56, 41.48], [-3.0, 3.9, 41.48], [0.13, 7.93, 40.59], [-5.86, 3.8, 40.59], [-5.99, 5.54, 40.6], [-5.17, 7.82, 40.53], [-4.36, 3.23, 40.58], [-4.68, 6.5, 40.59], [-1.2, 7.03, 40.59], [-3.0, 3.92, 39.69], [-2.87, 9.55, 39.69], [-3.81, 6.67, 39.24], [-2.05, 6.81, 39.22], [-6.49, 4.68, 39.16], [-3.81, 2.41, 39.15], [-2.87, 5.29, 38.7], [-3.0, 8.18, 38.69], [-4.32, 5.79, 37.79], [-1.42, 5.93, 37.8], [-1.54, 7.68, 37.79], [-5.21, 3.56, 37.79], [-4.36, 7.49, 37.79], [-0.24, 8.63, 37.79], [-5.65, 4.91, 37.79], [-3.0, 8.18, 36.9], [-2.87, 5.29, 36.89], [-3.81, 2.41, 36.44], [-6.49, 4.68, 36.43], [-2.05, 6.81, 36.37], [-3.81, 6.67, 36.35], [-2.87, 9.55, 35.9], [-3.0, 3.92, 35.9], [0.13, 7.92, 35.0], [-5.87, 3.8, 35.0], [-5.99, 5.55, 35.0], [-5.21, 7.82, 34.99], [-4.36, 3.23, 35.0], [-4.69, 6.5, 35.0], [-1.2, 7.04, 35.0], [-3.0, 3.92, 34.1], [-2.87, 9.55, 34.1], [-3.81, 6.67, 33.64], [-2.05, 6.81, 33.63], [-6.49, 4.68, 33.57], [-3.81, 2.41, 33.56], [-2.87, 5.29, 33.11], [-3.0, 8.18, 33.1], [-4.31, 5.8, 32.19], [-1.41, 5.94, 32.18], [-1.54, 7.69, 32.19], [-5.2, 3.59, 32.19], [-4.36, 7.49, 32.19], [-0.23, 8.65, 32.18], [-5.65, 4.92, 32.19], [-3.01, 8.16, 31.31], [-2.87, 5.3, 31.28], [-3.78, 2.4, 30.83], [-6.51, 4.69, 30.84], [-2.05, 6.82, 30.73], [-3.83, 6.65, 30.7], [-2.87, 9.54, 30.37], [-2.99, 3.95, 30.28], [0.21, 7.88, 29.38], [-5.89, 3.83, 29.39], [-6.09, 5.59, 29.37], [-5.24, 7.8, 29.16], [-4.34, 3.21, 29.38], [-4.75, 6.48, 29.36], [-1.18, 7.07, 29.34], [-3.0, 3.95, 28.49], [-2.89, 9.57, 28.6], [-6.68, 4.65, 27.97], [-3.68, 2.43, 27.99], [0.69, 4.55, 44.7], [2.31, 4.66, 44.7], [1.62, 3.29, 44.17], [1.38, 5.93, 44.16], [0.07, 3.61, 43.4], [-10.27, 10.2, 43.37], [2.96, 5.6, 43.41], [-0.7, 1.42, 43.67], [0.06, 5.33, 43.35], [4.17, 6.53, 43.3], [-1.15, 2.71, 43.3], [1.45, 6.06, 42.45], [1.58, 3.15, 42.45], [-12.69, 6.66, 42.05], [-2.05, 2.54, 42.04], [2.4, 4.69, 41.95], [0.62, 4.53, 41.94], [1.57, 7.43, 41.48], [-11.89, 8.16, 41.48], [-8.76, 12.19, 40.59], [-1.41, 1.67, 40.59], [-1.54, 3.42, 40.6], [-0.73, 5.7, 40.53], [0.08, 1.1, 40.58], [-0.24, 4.37, 40.59], [3.24, 4.9, 40.59], [-11.89, 8.18, 39.69], [1.57, 7.42, 39.69], [0.63, 4.54, 39.24], [2.4, 4.68, 39.22], [-2.05, 2.55, 39.16], [-12.7, 6.67, 39.15], [1.58, 3.16, 38.7], [1.44, 6.05, 38.69], [0.13, 3.66, 37.79], [-10.31, 10.19, 37.8], [2.9, 5.55, 37.79], [-0.76, 1.43, 37.79], [0.08, 5.36, 37.79], [4.2, 6.5, 37.79], [-1.2, 2.78, 37.79], [1.44, 6.05, 36.9], [1.57, 3.16, 36.89], [-12.7, 6.67, 36.44], [-2.05, 2.55, 36.43], [2.4, 4.68, 36.37], [0.63, 4.54, 36.35], [1.58, 7.42, 35.9], [-11.89, 8.18, 35.9], [-8.76, 12.18, 35.0], [-1.42, 1.68, 35.0], [-1.54, 3.42, 35.0], [-0.76, 5.69, 34.99], [0.08, 1.1, 35.0], [-0.24, 4.37, 35.0], [3.24, 4.91, 35.0], [-11.89, 8.18, 34.1], [1.57, 7.42, 34.1], [0.63, 4.54, 33.64], [2.4, 4.68, 33.63], [-2.05, 2.55, 33.57], [-12.7, 6.67, 33.56], [1.58, 3.16, 33.11], [1.44, 6.05, 33.1], [0.13, 3.68, 32.21], [-10.3, 10.19, 32.21], [2.91, 5.55, 32.21], [-0.76, 1.47, 32.24], [0.1, 5.38, 32.21], [4.18, 6.52, 32.22], [-1.2, 2.81, 32.21], [1.48, 6.06, 31.32], [1.57, 3.18, 31.34], [-12.72, 6.65, 30.88], [-2.02, 2.61, 30.85], [2.42, 4.67, 30.78], [0.65, 4.58, 30.79], [1.64, 7.42, 30.32], [-11.9, 8.18, 30.41], [-8.79, 12.18, 29.35], [-1.34, 1.76, 29.49], [-1.48, 3.52, 29.39], [-0.66, 5.75, 29.18], [0.13, 1.14, 29.49], [-0.15, 4.44, 29.4], [3.22, 4.87, 29.38], [-11.87, 8.25, 28.64], [1.78, 7.49, 28.53], [-1.95, 2.58, 28.03], [-12.68, 6.84, 27.99]], "largest_force_eV_per_A": 0.112}, "notes_on_the_results": {"warnings": ["r²SCAN inverts InGaSb₂'s bands, at least with spin–orbit coupling, so its shifts are those of its p and s levels at Γ, which were told apart once beforehand. Its edges are less sure for that.", "Alone, the slab of B₄C has states deep in its gap, as a face that isn't fully reconstructed does. Its bare levels, the dipole and the work may therefore be far from a real surface's, and so may the line-up where the crystals hardly bond.", "The joined cell has next to no gap in r²SCAN, so the offsets depend on how the states there are filled.", "The joined cell has rearranged, moving an atom of Ga in InGaSb₂ by 3.1 Å, and another search could end elsewhere.", "The crystals have begun to react or mix, and the values include that. These atoms have lost at least half of their shortest bonds to their own crystal, and are bonded to the other: 2 Ga of InGaSb₂ (from Sb to B), 2 Sb of InGaSb₂ (from Ga to B), 1 Sb of InGaSb₂ (from In to C) and 1 Ga of InGaSb₂ (from Sb to C)."]}, "run_times": ["structure search with the learned potential PET-MAD and D3 (350 atoms): 1,660 s on 16 vCPUs (AMD EPYC).", "r²SCAN+rVV10 potentials and edges of a bulk crystal in our DFT code, 2 runs (4 to 15 atoms): 4 to 5 s each on 16 vCPUs (AMD EPYC).", "HSE06 band edges of a bulk crystal in our DFT code, 2 runs (4 to 15 atoms): 6 s each on 16 vCPUs (AMD EPYC).", "r²SCAN+rVV10 relaxation of a slab in our DFT code, 9 runs (80 to 350 atoms): 124 to 3,912 s each on 16 vCPUs (AMD EPYC, Intel Xeon).", "r²SCAN+rVV10 single point of a slab in our DFT code, 7 runs (80 to 350 atoms): 58 to 1,176 s each on 16 vCPUs (AMD EPYC, Intel Xeon)."]}